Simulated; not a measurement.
{"formula": "RbGdSiS4", "space_group": "Pnma", "property": "altermagnetism and spin splitting", "method": {"name": "r²SCAN+rVV10", "program": "dft", "known_error": "Its classing of a given order agreed with a second analysis for all 137 antiferromagnets in our tests, so it is as sure as the calculated order and structure."}, "notes": ["These values belong to the calculated collinear order, which may well not be the real one, and another order would have others.", "The remaining notes are on the crystal's structure and ground state.", "The gap in r²SCAN+rVV10 is typically 20 to 30% too narrow, by our tests.", "r²SCAN+rVV10 can choose the wrong magnetic order, or give one to a crystal that really has none."], "caution": "Some of these results are doubtful; see the notes after them.", "structure": {"cell": {"a": 16.907, "b": 6.577, "c": 6.362}, "sites": [["Rb", "4c", 0.2181, 0.25, 0.0222], ["Gd", "4c", 0.4756, 0.25, 0.2073], ["Si", "4c", 0.4131, 0.25, 0.7091], ["S", "4c", 0.0332, 0.25, 0.8843], ["S", "4c", 0.3373, 0.25, 0.4483], ["S", "8d", 0.1053, 0.4983, 0.413]], "relaxed_in": "r²SCAN+rVV10", "starting_structure": "a guess, made by putting other elements into another crystal's structure, and relaxing or resizing it with learned potentials"}, "values": {"is_altermagnet": false, "largest_spin_moment_within_a_sphere_μB": 6.98, "best_other_order_less_best_altermagnet_meV_per_magnetic_atom": -0.5}, "ground_state": {"method": "r²SCAN+rVV10", "program": "dft", "energy_above_hull_meV_per_atom": 8, "magnetic_order": "antiferromagnetic", "kind_of_order_is_decided_in_this_method": false}, "notes_on_the_results": {"notes": ["In the calculated order, spins are opposed in all of the Gd–Gd pairs at 4.30 Å and in all at 5.04 Å. The real crystal's pattern can be another.", "It isn't an altermagnet, since an inversion takes one spin's atoms to the other's, which makes the two spins' bands the same at every k-point. Of the orders that were searched, the best altermagnet lies within 0.5 meV per Gd of it, which is too close to rank. That compares the best order of each sort on the structure and k-points of the search's rougher runs, and so leaves out what each gains by relaxing.", "The remaining notes are on the crystal's structure and ground state.", "The crystal lies 8 meV per atom above another structure of this formula, one from our own calculations in space group P2_1.", "The magnetic order is undecided, since the lowest states are too close to rank with confidence."]}}